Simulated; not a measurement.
{"series": "Wet etching by HO₂⁻, as an oxidant, with 3 further water molecules: Si–SiH₃, with H or F on the centre", "what_changes": "the number of F groups on the centre", "about": "These values are gathered from the members' own records, and the series may have further members that aren't given here. A pair of members is compared in the methods that have both. The methods disagree on it if two put it in opposite orders, each by more than any stated margin, and it's otherwise too close to tell if one is within that margin. Signs are counted likewise. A percentage is null where the mean size is within the margin. Agreement between methods doesn't show that they're right.", "quantities": [{"quantity": "the free-energy barrier at 25 °C, in kJ/mol, as the largest rise from the separate reactants, their complex or an intermediate", "methods_and_checks": ["Each cluster is a free molecule, whose name gives the bond that breaks after a dash, or as atoms 1 and 2 of its SMILES, and one step's rate isn't a film's etch rate. The functionals' values are def2-TZVPD single points by PySCF 2.15.1, in SMD water unless another continuum is named, on B3LYP-D4's structures, which a learned potential proposed, and with B3LYP-D4's vibrations. Any CCSD(T) is Psi4 1.11's DLPNO, with MP2's correction to the basis limit and ωB97M-V's solvation. The separate reactants are the cluster alone, and the etchant with its waters, each at 1 mol/L but for water, which is pure. Every method's barrier is along the path whose top is the lowest found by ωB97M-V, though it may start from a minimum beside that path, and every method's highest free energy is on that same path, which needn't be the lowest by the other methods. These calculations missed their check against measurements. ωB97M-V's barriers are 13 kJ/mol (17%) off on average for molecules in water, and order 49 of 53 clearly different pairs rightly, but its differences are about as far off as the measured ones are large. Against films' etch rates it's 27 kJ/mol (30%) off for Si, Ge and their compounds, and 44 (54%) too low for metals' oxides. It orders only 24 of 35 clear pairs of films rightly, and wrongly makes nitride faster than silica in dilute HF, and Ge slower than Si in H₂O₂.", "In our oxidations by peroxides, ωB97M-V is on average 14 kJ/mol (about 12% of the barrier) above CCSD(T) at 100 highest saddles whose O–O is over 1.7 Å, by up to 49, but on average level with it at 292 shorter ones. So a barrier with a long O–O is probably too high, and its choice between two mechanisms with unlike O–O lengths is unreliable.", "The products' complex is the lowest oxidised form that was found, which may lie further steps beyond the last saddle."], "members": [{"member": "SiH₃–SiH₃", "note": "Oxidation in several steps.", "ωB97M-V": 64.3, "PBE0-D3(BJ)": 57.9, "r²SCAN-D4": 43.7, "LC-ωPBE-D3(BJ)": 88.6, "CCSD(T)": 57.9, "ωB97M-V in C-PCM": 55.3}, {"member": "SiH₂F–SiH₃", "note": "Oxidation in several steps.", "ωB97M-V": 33.8, "PBE0-D3(BJ)": 32.9, "r²SCAN-D4": 29.1, "LC-ωPBE-D3(BJ)": 52.2, "CCSD(T)": 34.7, "ωB97M-V in C-PCM": 33.6}, {"member": "SiHF₂–SiH₃", "note": "Oxidation in several steps. Its record lists a doubt.", "ωB97M-V": 36.3, "PBE0-D3(BJ)": 39.7, "r²SCAN-D4": 34.2, "LC-ωPBE-D3(BJ)": 52.2, "CCSD(T)": 40.4, "ωB97M-V in C-PCM": 39.9}, {"member": "SiF₃–SiH₃", "note": "Oxidation in several steps.", "ωB97M-V": 66.2, "PBE0-D3(BJ)": 62.5, "r²SCAN-D4": 48.1, "LC-ωPBE-D3(BJ)": 70.8, "CCSD(T)": 77.2, "ωB97M-V in C-PCM": 70.3}], "agreement": {"margin": 4.0, "all methods": {"on_each_member's_sign": {"agree": 4, "disagree": 0}, "on_each_pair's_order": {"agree": 4, "disagree": 1, "too_close_to_tell": 1}}, "PBE0-D3(BJ) against ωB97M-V": {"on_each_member's_sign": {"agree": 4, "disagree": 0}, "on_each_pair's_order": {"agree": 4, "disagree": 0, "too_close_to_tell": 2}, "mean_difference": -1.9, "mean_absolute_difference_as_percent_of_the_mean_size": 7.2, "mean_absolute_difference_in_changes_between_members_as_percent_of_their_mean_size": 25.7}, "r²SCAN-D4 against ωB97M-V": {"on_each_member's_sign": {"agree": 4, "disagree": 0}, "on_each_pair's_order": {"agree": 4, "disagree": 0, "too_close_to_tell": 2}, "mean_difference": -11.4, "mean_absolute_difference_as_percent_of_the_mean_size": 22.7, "mean_absolute_difference_in_changes_between_members_as_percent_of_their_mean_size": 55.0}, "LC-ωPBE-D3(BJ) against ωB97M-V": {"on_each_member's_sign": {"agree": 4, "disagree": 0}, "on_each_pair's_order": {"agree": 4, "disagree": 0, "too_close_to_tell": 2}, "mean_difference": 15.8, "mean_absolute_difference_as_percent_of_the_mean_size": 31.5, "mean_absolute_difference_in_changes_between_members_as_percent_of_their_mean_size": 49.2}, "CCSD(T) against ωB97M-V": {"on_each_member's_sign": {"agree": 4, "disagree": 0}, "on_each_pair's_order": {"agree": 4, "disagree": 0, "too_close_to_tell": 2}, "mean_difference": 2.4, "mean_absolute_difference_as_percent_of_the_mean_size": 11.2, "mean_absolute_difference_in_changes_between_members_as_percent_of_their_mean_size": 44.2}, "ωB97M-V in C-PCM against ωB97M-V": {"on_each_member's_sign": {"agree": 4, "disagree": 0}, "on_each_pair's_order": {"agree": 4, "disagree": 0, "too_close_to_tell": 2}, "mean_difference": -0.375, "mean_absolute_difference_as_percent_of_the_mean_size": 8.4, "mean_absolute_difference_in_changes_between_members_as_percent_of_their_mean_size": 34.4}}}, {"quantity": "the path's highest free energy above the separate reactants at 25 °C, in kJ/mol", "methods_and_checks": ["Each cluster is a free molecule, whose name gives the bond that breaks after a dash, or as atoms 1 and 2 of its SMILES, and one step's rate isn't a film's etch rate. The functionals' values are def2-TZVPD single points by PySCF 2.15.1, in SMD water unless another continuum is named, on B3LYP-D4's structures, which a learned potential proposed, and with B3LYP-D4's vibrations. Any CCSD(T) is Psi4 1.11's DLPNO, with MP2's correction to the basis limit and ωB97M-V's solvation. The separate reactants are the cluster alone, and the etchant with its waters, each at 1 mol/L but for water, which is pure. Every method's barrier is along the path whose top is the lowest found by ωB97M-V, though it may start from a minimum beside that path, and every method's highest free energy is on that same path, which needn't be the lowest by the other methods. These calculations missed their check against measurements. ωB97M-V's barriers are 13 kJ/mol (17%) off on average for molecules in water, and order 49 of 53 clearly different pairs rightly, but its differences are about as far off as the measured ones are large. Against films' etch rates it's 27 kJ/mol (30%) off for Si, Ge and their compounds, and 44 (54%) too low for metals' oxides. It orders only 24 of 35 clear pairs of films rightly, and wrongly makes nitride faster than silica in dilute HF, and Ge slower than Si in H₂O₂.", "In our oxidations by peroxides, ωB97M-V is on average 14 kJ/mol (about 12% of the barrier) above CCSD(T) at 100 highest saddles whose O–O is over 1.7 Å, by up to 49, but on average level with it at 292 shorter ones. So a barrier with a long O–O is probably too high, and its choice between two mechanisms with unlike O–O lengths is unreliable.", "The products' complex is the lowest oxidised form that was found, which may lie further steps beyond the last saddle."], "members": [{"member": "SiH₃–SiH₃", "ωB97M-V": 64.3, "PBE0-D3(BJ)": 57.9, "r²SCAN-D4": 43.7, "LC-ωPBE-D3(BJ)": 88.6, "CCSD(T)": 57.9, "ωB97M-V in C-PCM": 55.3}, {"member": "SiH₂F–SiH₃", "ωB97M-V": 29.4, "PBE0-D3(BJ)": 32.9, "r²SCAN-D4": 29.1, "LC-ωPBE-D3(BJ)": 37.4, "CCSD(T)": 34.7, "ωB97M-V in C-PCM": 26.0}, {"member": "SiHF₂–SiH₃", "ωB97M-V": 31.2, "PBE0-D3(BJ)": 39.7, "r²SCAN-D4": 34.2, "LC-ωPBE-D3(BJ)": 40.0, "CCSD(T)": 40.4, "ωB97M-V in C-PCM": 27.8}, {"member": "SiF₃–SiH₃", "ωB97M-V": 43.5, "PBE0-D3(BJ)": 50.0, "r²SCAN-D4": 40.8, "LC-ωPBE-D3(BJ)": 50.6, "CCSD(T)": 55.3, "ωB97M-V in C-PCM": 45.1}], "agreement": {"margin": 4.0, "all methods": {"on_each_member's_sign": {"agree": 4, "disagree": 0}, "on_each_pair's_order": {"agree": 4, "disagree": 0, "too_close_to_tell": 2}}, "PBE0-D3(BJ) against ωB97M-V": {"on_each_member's_sign": {"agree": 4, "disagree": 0}, "on_each_pair's_order": {"agree": 5, "disagree": 0, "too_close_to_tell": 1}, "mean_difference": 3.03, "mean_absolute_difference_as_percent_of_the_mean_size": 14.8, "mean_absolute_difference_in_changes_between_members_as_percent_of_their_mean_size": 40.8}, "r²SCAN-D4 against ωB97M-V": {"on_each_member's_sign": {"agree": 4, "disagree": 0}, "on_each_pair's_order": {"agree": 4, "disagree": 0, "too_close_to_tell": 2}, "mean_difference": -5.15, "mean_absolute_difference_as_percent_of_the_mean_size": 15.8, "mean_absolute_difference_in_changes_between_members_as_percent_of_their_mean_size": 62.6}, "LC-ωPBE-D3(BJ) against ωB97M-V": {"on_each_member's_sign": {"agree": 4, "disagree": 0}, "on_each_pair's_order": {"agree": 5, "disagree": 0, "too_close_to_tell": 1}, "mean_difference": 12.1, "mean_absolute_difference_as_percent_of_the_mean_size": 28.6, "mean_absolute_difference_in_changes_between_members_as_percent_of_their_mean_size": 44.8}, "CCSD(T) against ωB97M-V": {"on_each_member's_sign": {"agree": 4, "disagree": 0}, "on_each_pair's_order": {"agree": 4, "disagree": 0, "too_close_to_tell": 2}, "mean_difference": 4.98, "mean_absolute_difference_as_percent_of_the_mean_size": 19.4, "mean_absolute_difference_in_changes_between_members_as_percent_of_their_mean_size": 50.0}, "ωB97M-V in C-PCM against ωB97M-V": {"on_each_member's_sign": {"agree": 4, "disagree": 0}, "on_each_pair's_order": {"agree": 5, "disagree": 0, "too_close_to_tell": 1}, "mean_difference": -3.55, "mean_absolute_difference_as_percent_of_the_mean_size": 10.3, "mean_absolute_difference_in_changes_between_members_as_percent_of_their_mean_size": 27.2}}}]}